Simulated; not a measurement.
{"formula": "YAuGa3", "space_group": "I-4m2", "property": "orbital make-up of the electronic states", "method": {"name": "r²SCAN, with Löwdin's projections of the states", "program": "our DFT code", "known_error": "In our tests on 61 crystals, our DFT code and VASP agreed within 0.05 eV on a centre and 1 point on a share nine times in ten, but another choice of orbitals often changes a share by 10 to 60% of itself, and typically moves a centre by 0.1 eV, or by 0.3 for an early metal's d and 0.7 for a metal's p."}, "notes": ["Our DFT code projects the states on free atoms' orbitals, made orthogonal by Löwdin's method, and our own script averages over energy, so counts and shares are approximate.", "A shell's centre is the mean energy of the middle 80% of its filled states, over all its element's atoms, and its marks are the means around their 10% and 90% points. Its count includes its share of the bonds, so a formally empty shell has one too.", "Energies are from the Fermi level, and states are counted down to −12 eV, or −17 for Y 4d, Ga 4s and Ga 4p. A shell may have gaps between its marks, so its centre is a mean and needn't be a level. Weight in a distant band can pull a mark far out, and the centre too.", "Densities of states are of both spins, and are converged to about 5%, except beside narrow peaks and in dips. Those at the Fermi level are averaged over about 0.1 eV, so beside a steep edge they take in its tail.", "The rest of the states lies in shells that aren't named, such as most elements' outer s, or in no orbital, as between the atoms. Most metals' empty p shells aren't projected on, so their neighbours' counts and shares take in part of that weight.", "The d shell of Y is wide enough to take in part of the neighbours' states, so its weight in the filled states and at the Fermi level can be too high.", "These states are calculated without spin–orbit coupling, which would split Au 5d."], "values": {"filled_shells": {"Y 4d": {"electrons_per_atom": 2.1, "centre_eV": -2.55, "lower_mark_eV": -7.5, "upper_mark_eV": -0.5}, "Au 5d": {"electrons_per_atom": 9.5, "centre_eV": -5.55, "lower_mark_eV": -6.8, "upper_mark_eV": -3.7}, "Ga 4s": {"electrons_per_atom": 1.0, "centre_eV": -7.54, "lower_mark_eV": -10.5, "upper_mark_eV": -2.6}, "Ga 4p": {"electrons_per_atom": 2.4, "centre_eV": -3.92, "lower_mark_eV": -8.5, "upper_mark_eV": -1.0}}, "states_at_the_fermi_level_per_eV_per_atom": 0.18, "mean_states_per_eV_per_atom_in_ranges_from_the_fermi_level": {"−1.5 to 0 eV": 0.33, "−0.3 to 0 eV": 0.21, "0 to 0.3 eV": 0.17, "0 to 1.5 eV": 0.32}, "shares_at_the_fermi_level_percent": {"Y 4d": 41, "Ga 4p": 41, "Au 5d": 6, "Ga 4s": 5, "the rest": 7}, "states_at_the_fermi_level_per_eV_per_atom_of_its_element": {"Y 4d": 0.36, "Au 5d": 0.057, "Ga 4s": 0.015, "Ga 4p": 0.12}}, "structure": {"cell": {"a": 4.179, "c": 10.807}, "sites": [["Y", "2a", 0, 0, 0], ["Au", "2c", 0, 0.5, 0.25], ["Ga", "2d", 0, 0.5, 0.75], ["Ga", "4e", 0, 0, 0.3893]], "relaxed_in": "r²SCAN", "starting_structure": "a guess, made by putting other elements into a known structure and scaling its cell"}, "ground_state": {"method": "r²SCAN", "program": "our DFT code", "energy_above_hull_meV_per_atom": 19, "magnetic_order": "none"}, "notes_on_the_results": {"notes": ["Within 1.5 eV of the Fermi level the density of states, per eV and atom and averaged over about 0.1 eV, is highest (0.59) at +1.35 eV. Within 1.5 eV of the Fermi level it is lowest (0.16) at +0.20 eV.", "The remaining notes are on the crystal's structure and ground state.", "The crystal lies 19 meV per atom above another structure of this formula, one built by analogy with a form of SmAuGa₃, in space group I4mm."]}, "run_times": {"this_property": ["Our DFT code, r²SCAN single point with density of states (5 atoms, 9×9×9 k-mesh, 17×17×17 k-mesh for the density of states): 55 s on 4 vCPUs (Intel Xeon)."]}}